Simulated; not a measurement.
{"property": "wetting of a surface by a metal: the energies of its first pseudomorphic layers", "metal": "Pd", "substrate": "Rh(111)", "series": ["Whole layers on Rh(111), by the metal", "Whole layers of Pd, by the substrate"], "slab": "The slab was cut from the bulk crystal, and its lowest 2 atoms are held. Its cell has 8 atoms.", "method": "Plane-wave PAW DFT, with a dipole correction, a 18×18 k-mesh and 0.15 eV of Gaussian smearing, from which the energies are extrapolated to none. r²SCAN+rVV10 (cutoff 450 eV) chose the structures. PBEsol (420 eV), rev-vdW-DF2 (420 eV) and RPBE (420 eV) relaxed those again wherever they give a value, with no wider search. Each of these has its own lattice constant. In the DFT code each final energy had a search for lower electronic states with collinear spins, which doesn't try every magnetic order. There is no spin–orbit, zero-point or thermal term, and no vibrations were calculated. The free atom is in each method's lowest state, which needn't be the real atom's.", "search": "Each layer has one atom in the face's smallest cell. It was relaxed from each deep hollow of the best stack so far. Each method then relaxed the best again from a shifted start with no symmetry, while the other places may be saddles. The buried layer began as the first, with its atom and the substrate's top one swapped. The face's smallest cell allows nothing with a longer period, such as a slightly denser or looser layer, a dislocation, a ripple, or an alloy or antiferromagnetic order within a layer, any of which could lie lower. The clean face is unreconstructed too, which favours wetting where the real one reconstructs.", "definitions": "A layer's energy is the best stack's with it less the best without it, for each atom, over the unstrained bulk metal. If the first is negative, a whole layer is lower than large islands on this bare surface, so the metal wets it in equilibrium. If it's positive, this pseudomorphic layer alone doesn't wet.", "known_errors": "This method missed our own mark against measurements. In r²SCAN+rVV10 the first layer's sign gave the observed growth in 29 of 35 pairs, and wrongly said 'wets' in 1 and 'does not wet' in 5, while guessing that metals alone are wetted gets 29. Most of the latter misses are cobalt's. Real growth needn't be in equilibrium, and no nitride or carbide was among those pairs. On twelve of their own faces, metals' layers, which should be zero, were within 0.04 eV of it (about 1% of their cohesive energies). The smallest cell can hold a layer that isn't stable. Growing a stack layer by layer can miss a lower one. ", "doubts": ["Bulk Pd is magnetic in r²SCAN+rVV10 and RPBE, which the real metal isn't.", "Some of these results are doubtful; see the notes after them."], "layers'_energies_over_the_bulk_metal_eV": {"layer 1": {"r²SCAN+rVV10": -0.24, "PBEsol": -0.27, "rev-vdW-DF2": -0.26, "RPBE": -0.24}, "layer 2": {"r²SCAN+rVV10": 0.02, "PBEsol": 0.0, "rev-vdW-DF2": 0.0, "RPBE": 0.02}, "layer 3": {"r²SCAN+rVV10": 0.04, "PBEsol": 0.04, "rev-vdW-DF2": 0.03, "RPBE": 0.04}}, "agreement_on_the_sign": {"layer 1": "all 4 methods agree", "layer 2": "too close to tell, as a value is within 0.04 eV of zero", "layer 3": "too close to tell, as a value is within 0.04 eV of zero"}, "first_layer's_change_of_the_surface_energy_J_per_m2": {"r²SCAN+rVV10": -0.62, "PBEsol": -0.69, "rev-vdW-DF2": -0.65, "RPBE": -0.6}, "first_layer's_binding_against_free_atoms_eV": {"r²SCAN+rVV10": 4.68, "PBEsol": 4.71, "rev-vdW-DF2": 4.28, "RPBE": 3.33}, "first_layer_buried_under_the_substrate's_top_layer_over_lying_on_it_eV": {"r²SCAN+rVV10": 0.43, "PBEsol": 0.48, "rev-vdW-DF2": 0.47, "RPBE": 0.46}, "free_atom's_unpaired_electrons": {"r²SCAN+rVV10": 0.0, "PBEsol": 0.0, "rev-vdW-DF2": 0.0, "RPBE": 0.0}, "bulk_metal_cohesive_energy_eV": {"r²SCAN+rVV10": 4.44, "PBEsol": 4.44, "rev-vdW-DF2": 4.02, "RPBE": 3.09}, "in_r²SCAN+rVV10": {"surface_cell_ang": [[2.679, 0.0], [1.339, 2.32]], "bulk_metal": "fcc, with a = 3.890 Å", "principal_strains_of_the_layers_percent": {"against its own fcc (111)": [-2.6, -2.6]}, "clean_slab": {"work_function_eV": 5.24}, "with 1 layer": {"neighbours_beneath_from_the_first_layer_up": ["3 Rh at 2.74 Å, and straight above Rh at a depth of 6.59 Å"], "top_layer's_other_places_over_this_one_eV": {"3 Rh at 2.76 Å, and straight above Rh at a depth of 4.42 Å": 0.03}, "bader_charges_from_the_first_layer_up_e": [-0.07], "Hirshfeld_moments_from_the_first_layer_up_muB": [-0.03], "top_layer's_d_band_centre_within_-10_to_8_eV_of_the_Fermi_level_eV": -2.26, "work_function_eV": 5.13, "atoms_ang": ["Rh 1.339 0.773 2.000", "Rh 2.679 1.547 4.187", "Rh 0.000 0.000 6.351", "Rh 1.339 0.773 8.550", "Rh 2.679 1.546 10.738", "Rh 0.000 0.000 12.930", "Rh 1.339 0.773 15.116", "Rh 2.679 1.546 17.256", "Pd 4.018 2.319 19.522"]}, "with 2 layers": {"neighbours_beneath_from_the_first_layer_up": ["3 Rh at 2.73 Å, and straight above Rh at a depth of 6.58 Å", "3 Pd at 2.78 Å, and straight above Rh at a depth of 6.71 Å"], "top_layer's_other_places_over_this_one_eV": {"3 Pd at 2.80 Å, and straight above Rh at a depth of 4.58 Å": 0.03}, "bader_charges_from_the_first_layer_up_e": [0.0, -0.04], "Hirshfeld_moments_from_the_first_layer_up_muB": [-0.06, -0.03], "top_layer's_d_band_centre_within_-10_to_8_eV_of_the_Fermi_level_eV": -2.01, "work_function_eV": 5.35, "atoms_ang": ["Rh 1.339 0.773 2.000", "Rh 2.679 1.547 4.187", "Rh 0.000 0.000 6.353", "Rh 1.339 0.773 8.551", "Rh 2.679 1.546 10.738", "Rh 0.000 0.000 12.931", "Rh 1.339 0.773 15.114", "Rh 2.679 1.546 17.270", "Pd 4.018 2.320 19.514", "Pd 5.357 3.093 21.826"]}, "with 3 layers": {"neighbours_beneath_from_the_first_layer_up": ["3 Rh at 2.73 Å, and straight above Rh at a depth of 6.59 Å", "3 Pd at 2.78 Å, and straight above Rh at a depth of 6.71 Å", "3 Pd at 2.78 Å, and straight above Rh at a depth of 6.87 Å"], "top_layer's_other_places_over_this_one_eV": {"3 Pd at 2.79 Å, and straight above Pd at a depth of 4.63 Å": 0.02}, "bader_charges_from_the_first_layer_up_e": [-0.02, 0.01, -0.03], "Hirshfeld_moments_from_the_first_layer_up_muB": [-0.19, -0.27, -0.17], "top_layer's_d_band_centre_within_-10_to_8_eV_of_the_Fermi_level_eV": -1.97, "work_function_eV": 5.38, "atoms_ang": ["Rh 1.339 0.773 2.000", "Rh 2.679 1.547 4.187", "Rh 0.000 0.000 6.354", "Rh 1.339 0.774 8.552", "Rh 2.679 1.547 10.740", "Rh 0.000 0.000 12.931", "Rh 1.340 0.774 15.116", "Rh 2.679 1.547 17.271", "Pd 4.019 2.321 19.525", "Pd 5.358 3.094 21.830", "Pd 6.698 3.867 24.144"]}, "with the buried layer": {"top_atoms_ang": ["Rh 0.000 0.001 12.925", "Rh 1.339 0.774 15.089", "Pd 2.679 1.548 17.354", "Rh 4.018 2.321 19.588"]}}, "notes_on_the_results": {"doubts": ["The clean slab is magnetic in r²SCAN+rVV10, which may be an artefact, and the energies there include whatever of that magnetism the metal quenches."]}, "run_times": ["r²SCAN+rVV10 relaxation of a bulk metal in the DFT code, 2 runs (1 atoms): 9 s each on 8 vCPUs (AMD EPYC).", "r²SCAN+rVV10 relaxation of a clean slab (8 atoms): 145 s on 16 vCPUs (AMD EPYC).", "r²SCAN+rVV10 relaxation of whole layers, with the search for lower states, in the DFT code, 8 runs (9 to 11 atoms): 412 to 840 s each on 8 vCPUs (AMD EPYC, Intel Xeon).", "r²SCAN+rVV10 relaxation of whole layers from a shifted start, with no symmetry, in the DFT code, 4 runs (9 to 11 atoms): 120 to 179 s each on 8 vCPUs (AMD EPYC).", "PBEsol relaxation of a bulk metal in the DFT code, 2 runs (1 atoms): 7 to 8 s each on 8 vCPUs (AMD EPYC).", "PBEsol relaxation of a clean slab (8 atoms): 5 s on 16 vCPUs (AMD EPYC).", "PBEsol relaxation of whole layers, with the search for lower states, in the DFT code, 4 runs (9 to 11 atoms): 138 to 187 s each on 8 vCPUs (AMD EPYC).", "PBEsol relaxation of whole layers from a shifted start, with no symmetry, in the DFT code, 4 runs (9 to 11 atoms): 33 to 133 s each on 8 vCPUs (AMD EPYC).", "rev-vdW-DF2 relaxation of a bulk metal in the DFT code, 2 runs (1 atoms): 8 to 9 s each on 8 vCPUs (AMD EPYC).", "rev-vdW-DF2 relaxation of a clean slab (8 atoms): 6 s on 16 vCPUs (AMD EPYC).", "rev-vdW-DF2 relaxation of whole layers, with the search for lower states, in the DFT code, 4 runs (9 to 11 atoms): 117 to 158 s each on 8 vCPUs (AMD EPYC).", "rev-vdW-DF2 relaxation of whole layers from a shifted start, with no symmetry, in the DFT code, 4 runs (9 to 11 atoms): 46 to 97 s each on 8 vCPUs (AMD EPYC).", "RPBE relaxation of a bulk metal in the DFT code, 2 runs (1 atoms): 8 to 12 s each on 8 vCPUs (AMD EPYC).", "RPBE relaxation of a clean slab (8 atoms): 5 s on 16 vCPUs (AMD EPYC).", "RPBE relaxation of whole layers, with the search for lower states, in the DFT code, 4 runs (9 to 11 atoms): 130 to 177 s each on 8 vCPUs (AMD EPYC).", "RPBE relaxation of whole layers from a shifted start, with no symmetry, in the DFT code, 4 runs (9 to 11 atoms): 36 to 131 s each on 8 vCPUs (AMD EPYC).", "r²SCAN+rVV10 single point of a clean slab, with the search for lower states, in the DFT code (8 atoms): 157 s on 16 vCPUs (AMD EPYC).", "r²SCAN+rVV10 states of a free atom in the DFT code (1 atoms): 108 s on 8 vCPUs (AMD EPYC).", "PBEsol single point of a clean slab, with the search for lower states, in the DFT code (8 atoms): 37 s on 16 vCPUs (AMD EPYC).", "PBEsol states of a free atom in the DFT code (1 atoms): 14 s on 8 vCPUs (AMD EPYC).", "rev-vdW-DF2 single point of a clean slab, with the search for lower states, in the DFT code (8 atoms): 48 s on 16 vCPUs (AMD EPYC).", "rev-vdW-DF2 states of a free atom in the DFT code (1 atoms): 28 s on 8 vCPUs (AMD EPYC).", "RPBE single point of a clean slab, with the search for lower states, in the DFT code (8 atoms): 50 s on 16 vCPUs (AMD EPYC).", "RPBE states of a free atom in the DFT code (1 atoms): 18 s on 8 vCPUs (AMD EPYC)."]}